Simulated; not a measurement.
{"property": "binding of a point defect to a dislocation", "host": "Mo", "host_structure": "bcc", "dislocation": "1/2⟨111⟩ edge dislocation", "burgers_vector": "1/2⟨111⟩, 2.71 Å long", "line": "⟨112⟩", "glide_plane": "{110}", "defect": "Sb in place of Mo", "series": ["Substitutes for Mo, and its vacancy, at the 1/2⟨111⟩ edge dislocation in Mo, by defect", "Sb in place of Mo at the dislocations of Mo, by dislocation", "Substitutional Sb at the 1/2⟨111⟩ edge dislocation in bcc elements, by host"], "definition": "The defect's energy in the perfect crystal less that at its best place found at the core, each over the same cell without it, so that a positive value means attraction. The defect is defined by the atoms added and removed, and may take any shape.", "cell": "A periodic cell of 609 atoms, 7.7 Å long along the line, has two straight dislocations of opposite sign. Each lies 24 Å from the nearest other, and the cell was strained to cancel its mean normal stresses across the line, which leaves shear stresses of up to 0.1 GPa. One dislocation takes the defect.", "method": "Plane-wave PAW DFT in our DFT code, at 0 K, with no vibrations or spin–orbit coupling. Every run has a cutoff of 330 eV (the middle of its fade, and below the program's default for many elements) and Gaussian smearing of 0.25 eV. PBEsol relaxed the structures, at its own lattice. The values in r²SCAN and RPBE are single points on those, scaled to each one's own volume. Each supercell's energy follows our DFT code's search for lower electronic states, magnetic ones included. The reference is a perfect supercell of 216 atoms with the same length along the line. Forces are under 0.02 eV/Å, with the atoms over 11 Å across the line from the defect held, on a 1×1×2 k-mesh that is shifted by a quarter step. Half-shifted meshes of 2×2×8 and 3×3×8 in the two cells, run from the same moments with no new search, change PBEsol's binding by +0.11 eV, which is added to each method's value. They also decide between places within 0.08 eV.", "search": "At the core the learned potential PET-MAD made 48 relaxations, from unlike sites and from random leaps. DFT relaxed 5 structures: the lowest of those and some sites picked for their strain or bonding. The perfect crystal was searched likewise, with 1 in DFT.", "known_errors": "This kind of calculation narrowly missed its check against measurements. r²SCAN gave 9 of 13 bindings within a factor of 1.5 (median error 18%), while H in Al, N in Fe, O in Ta and Ag in Al were 36 to 70% too weak. Differences between like cases had 13 of 16 signs right, but a median error of 53%, where 50% was allowed. That covers only the hosts Al, Fe, Ni, Cu, Ag, Ta and W. In a test with embedded-atom potentials, this cell bound a vacancy 6% more strongly in W and 2% more strongly in Fe than a cell over twice as wide. In 5 DFT repeats, a line at least half as long again changed the binding by 0.015 eV (3%) on average. In 11 random cases, a search twice as wide and from another seed changed none by over 0.03 eV (3%). On nine bindings in Al, Cu, Mo and W, eight of them in smaller cells, r²SCAN in VASP differed by 0.012 eV (2%) on average, and by at most 0.035 eV (9%). On 27 in Al, Nb and Ta it differed by 0.029 eV (4%) on average, and most for Fe, whose moments differed too: by 0.12 eV (14%) in Ta, and by 0.23 eV in Nb, where our DFT code found no binding. In 58 tests of r²SCAN, PBEsol and RPBE on small cells, these settings gave forces within 0.5% of those at 600 eV with the default cores.", "binding_energy_eV": {"PBEsol": 1.18, "r²SCAN": 1.22, "RPBE": 1.21}, "agreement": "All find attraction. They span 0.04 eV, or 3% of their mean size.", "by_place": {"about": "PBEsol's binding at each unlike place that it relaxed, on the relaxations' mesh, plus the finer meshes' change of the best place's binding. So the other rows can be 0.1 eV off.", "columns": ["x from the core's middle (Å)", "y", "the clean site's volume (% over the crystal's)", "nearest atoms", "binding (eV)"], "rows": [[0.3, 1.8, 15.5, "14 Mo at 2.73–3.39 Å", 1.18], [-0.7, 1.8, 15.0, "12 Mo at 2.73–3.35 Å", 1.17], [-1.8, -0.5, -2.7, "11 Mo at 2.56–3.11 Å", 0.18], [-4.7, -13.9, 0.0, "14 Mo at 2.77–3.16 Å", 0.01, "between the dislocations"], [-0.2, -2.9, -4.9, "14 Mo at 2.66–3.10 Å", -0.24]]}, "structures_in_PBEsol": {"about": "Of the main states. Atoms are given in Å from the guest, with z along the line, and at the core y normal to {110}. The crystal's nearest neighbours are 2.71 Å apart. A Löwdin charge depends on its basis, and suits only a comparison of the two places.", "clean_core": {"atoms_unlike_the_crystal's_by_common_neighbour_analysis_in_7.67_ang_of_line": {"other": 12}}, "at_the_core": {"ang_from_the_core's_middle": 1.8, "side": "away from the extra half-plane (stretched)", "clean_site's_Voronoi_volume_percent_over_the_crystal's": 15.5, "nearest_atoms": "14 Mo at 2.73–3.39 Å", "ang_off_its_site": 0.1, "host_atoms_that_moved_over_0.3_bonds": 0, "Lowdin_charge_e": -0.03, "moment_added_to_the_cell_muB": 0.0, "atoms": ["Sb 0.00 0.00 0.00", "Mo 1.02 2.16 -1.33", "Mo -1.03 2.16 1.33", "Mo 0.38 -2.39 1.30", "Mo -0.44 -2.39 -1.28", "Mo -1.26 -0.02 -2.61", "Mo 1.25 -0.02 2.61", "Mo 1.99 2.14 1.29", "Mo -2.01 2.13 -1.28", "Mo 3.24 0.07 0.04", "Mo -3.27 0.06 -0.04", "Mo 2.04 -2.33 -1.24", "Mo 2.24 0.03 -2.52", "Mo -2.10 -2.34 1.25", "Mo -2.26 0.02 2.53", "Mo 2.86 -2.25 1.32", "Mo -2.92 -2.26 -1.31"]}, "in_the_perfect_crystal": {"nearest_atoms": "14 Mo at 2.77–3.14 Å", "ang_off_its_site": 0.0, "host_atoms_that_moved_over_0.3_bonds": 0, "Lowdin_charge_e": 0.05, "moment_added_to_the_cell_muB": 0.0, "atoms": ["Sb 0.00 0.00 0.00", "Mo -0.93 0.00 -2.61", "Mo 0.93 0.00 2.61", "Mo -0.93 2.27 1.31", "Mo 0.92 -2.27 -1.31", "Mo 0.93 2.27 -1.31", "Mo -0.93 -2.27 1.31", "Mo 2.78 0.00 0.01", "Mo -2.78 0.00 -0.01", "Mo 1.81 0.00 -2.55", "Mo -1.81 0.00 2.55", "Mo -1.81 2.22 -1.28", "Mo 1.81 -2.22 1.28", "Mo 1.81 2.22 1.28", "Mo -1.81 -2.22 -1.28"]}}, "run_times": ["PBEsol relaxation of the host alone in the dipole's cell, with a search for lower electronic states, in our DFT code (609 atoms): 185 s on one H200.", "a search of a defect's sites and shapes, with the learned potential PET-MAD, 2 runs (216 to 609 atoms): 89 to 119 s each on 16 vCPUs (AMD EPYC, Intel Xeon).", "PBEsol relaxation of the defect in the dipole's cell, with a search for lower electronic states, in our DFT code, 5 runs (609 atoms): 158 to 168 s each on one H200.", "PBEsol single point of the host alone in the dipole's cell, on a finer mesh, in our DFT code (609 atoms): 98 s on one H100.", "PBEsol single point of the defect in the dipole's cell, on a finer mesh, in our DFT code, 2 runs (609 atoms): 82 to 87 s each on one H200.", "r²SCAN single point of the defect in the dipole's cell, with a search for lower electronic states, in our DFT code (609 atoms): 338 s on one H100.", "r²SCAN single point of the host alone in the dipole's cell, with a search for lower electronic states, in our DFT code (609 atoms): 339 s on one H100.", "RPBE single point of the defect in the dipole's cell, with a search for lower electronic states, in our DFT code (609 atoms): 151 s on one H200.", "RPBE single point of the host alone in the dipole's cell, with a search for lower electronic states, in our DFT code (609 atoms): 151 s on one H200.", "PBEsol relaxation of the host alone in the perfect supercell, with a search for lower electronic states, in our DFT code (216 atoms): 730 s on 16 vCPUs (AMD EPYC).", "PBEsol relaxation of the defect in the perfect supercell, with a search for lower electronic states, in our DFT code (216 atoms): 716 s on 16 vCPUs (AMD EPYC).", "PBEsol single point of the host alone in the perfect supercell, on a finer mesh, in our DFT code (216 atoms): 25 s on one H200.", "PBEsol single point of the defect in the perfect supercell, on a finer mesh, in our DFT code (216 atoms): 26 s on one H200.", "r²SCAN single point of the defect in the perfect supercell, with a search for lower electronic states, in our DFT code (216 atoms): 1,867 s on 16 vCPUs (AMD EPYC).", "r²SCAN single point of the host alone in the perfect supercell, with a search for lower electronic states, in our DFT code (216 atoms): 1,361 s on 16 vCPUs (AMD EPYC).", "RPBE single point of the defect in the perfect supercell, with a search for lower electronic states, in our DFT code (216 atoms): 696 s on 16 vCPUs (AMD EPYC).", "RPBE single point of the host alone in the perfect supercell, with a search for lower electronic states, in our DFT code (216 atoms): 723 s on 16 vCPUs (AMD EPYC)."]}